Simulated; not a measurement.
{"formula": "GePS", "space_group": "Pnna", "property": "Bader charges", "method": {"name": "r²SCAN+rVV10, with Bader's analysis of the density", "program": "our DFT code", "known_error": "In our tests on over 100 crystals, our DFT code's and VASP's mean charges of an element differed by 0.01 e in the median, and by about 0.3 e at most, in perchlorates, where our DFT code's match a calculation with all the electrons."}, "notes": ["A Bader charge is not an oxidation state: in a salt it's usually smaller, and in an alloy it also counts how the atoms share the space.", "Our own script averages the atoms' charges, and gives any maximum of the density on a bond between two like atoms of a non-metal or metalloid to those atoms.", "The remaining notes are on the crystal's structure and ground state.", "The gap in r²SCAN+rVV10 is typically 20 to 30% too narrow, by our tests."], "values": {"mean_charges_e": {"Ge": 1.02, "P": -0.28, "S": -0.74}, "mean_basin_volumes_Å3": {"Ge": 14.8, "P": 23.8, "S": 28.8}}, "structure": {"cell": {"a": 4.857, "b": 9.742, "c": 11.387}, "sites": [["Ge", "4c", 0.25, 0, 0.2337], ["Ge", "4d", 0.701, 0.25, 0.25], ["P", "8e", 0.0892, 0.5808, 0.8665], ["S", "8e", 0.0759, 0.6569, 0.3862]], "relaxed_in": "r²SCAN+rVV10", "starting_structure": "a guess, made by putting other elements into another crystal's structure, and relaxing or resizing it with learned potentials"}, "ground_state": {"method": "r²SCAN+rVV10", "program": "our DFT code", "energy_above_hull_meV_per_atom": 0, "magnetic_order": "none"}, "run_times": {"this_property": ["Our DFT code, r²SCAN+rVV10 single point with Bader charges (24 atoms, 72 k-points): 17 s on 16 vCPUs (AMD EPYC)."]}}